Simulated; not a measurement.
{"material": "P6₃/m Ba₄Ta₂O₉(10-10) on Pm-3m CsCl(110)", "family": "junctions of semiconductors and insulators", "design": {"substrate": "CsCl", "film": "Ba4Ta2O9", "fit": 1}, "method": "One abrupt interface between two stoichiometric slabs in vacuum, at 0 K, with the film strained to the substrate. Indices are on the axes of each space group's standard setting. Each crystal was relaxed beforehand in r²SCAN+rVV10 in VASP. The learned potential PET-MAD ranked its faces and endings, and with D3 chose the arrangement, and but for magnetic metals and some other magnets set the film's thinning and inner displacements and each slab's far face, which DFT holds as they are. r²SCAN+rVV10 in our DFT code (PAW, 480 eV, dipole correction) relaxed up to 6 Å on each side of the interface, and the same atoms of each slab alone, for up to three pairs of endings. The values are those of the pair with the highest work of separation less the cost of its two cuts, which is the potential's less what the bare slabs gain in DFT. Band edges are those of the unstrained bulk crystals in HSE06, plus any spin–orbit shift from r²SCAN in VASP, lined up by the atoms' potentials in each slab's middle, and followed to the interface along any field there.", "check_against_measurements": {"summary": "The valence offsets were compared with published measurements on 103 pairs, whatever face was measured, and the conduction offsets on 40, many of them derived from measured gaps. They were 0.91 and 0.93 eV off (root mean square). Half of the valence offsets were within 0.38 eV, but 19 missed by over 1 eV, and the worst by 3.9 eV. Sorted afterwards, those with a face that is said to be made neutral by a partly filled plane, or with a warning of a field, did no better than predicting no change, and those with a gap of over 6 eV were about 1.2 eV off. The work and the dipole are unchecked. About a fifth of the library was added after this comparison: most of its magnets, ordered alloys and semimetals, every crystal of over 24 atoms, and those with Pr, Nd or a noble gas.", "properties": {"valence offset": {"bar": "missed, with a mean error in a change of 0.92 eV, against a bar of 0.35 and 1.76 for predicting no change", "least_change_taken_as_resolved": "0.95 eV"}, "conduction offset": {"bar": "missed, with a mean error in a change of 0.70 eV, against a bar of 0.35 and 1.42 for predicting no change", "least_change_taken_as_resolved": "0.95 eV"}}}, "warnings": ["Only those faces of Ba₄Ta₂O₉ that have small cells were tried, so it may have one of lower energy.", "Nothing tests how far the two crystals would react in time, or whether this interface could be grown. Other faces, endings or oxygen contents can give very different values."], "caution": "Some of these results are doubtful; see the notes after them.", "substrate": {"formula": "CsCl", "space_group": "Pm-3m", "lattice_lengths_A": [4.092, 4.092, 4.092], "face": "(110)", "cells_in_the_ending": 1, "outer_planes_before_relaxing": "CsCl, CsCl at 2.9 Å", "on_the_relaxed_bare_face": "each element's outermost atom lies at a depth of 0.0 Å for Cs and 0.0 Å for Cl", "hse06_gap_eV": 6.59, "r2scan_rvv10_gap_without_spin_orbit_coupling_eV": 5.82, "spin_orbit_coupling_included": true, "bare_ionisation_energy_eV": 6.46, "bare_electron_affinity_eV": -0.13}, "film": {"formula": "Ba4Ta2O9", "space_group": "P6_3/m", "lattice_lengths_A": [6.069, 6.069, 16.417], "face": "(10-10)", "cells_in_the_ending": 1, "outer_planes_before_relaxing": "Ba₂O₂, O at 0.7 Å, O at 1.2 Å, Ta₂ at 1.8 Å (the cut goes through a plane of O₃, and leaves it partly filled, with O)", "on_the_relaxed_bare_face": "each element's outermost atom lies at a depth of 0.0 Å for Ba, 0.1 Å for O and 1.7 Å for Ta", "note": "The lattice lengths are the unstrained crystal's, and the bare levels the strained film's.", "hse06_gap_eV": 5.6, "r2scan_rvv10_gap_without_spin_orbit_coupling_eV": 4.56, "spin_orbit_coupling_included": true, "bare_ionisation_energy_eV": 4.33, "bare_electron_affinity_eV": -1.27}, "fit": "1 cell of Ba₄Ta₂O₉(10-10) on 4 of CsCl(110), with [1-210] along [1-10], in 94.7 Å² and 176 atoms; the film is strained by −0.3% and −4.6% in the plane and +2.6% along its normal", "values": {"valence_offset_eV": 2.24, "conduction_offset_eV": 1.25, "work_of_separation_J_per_m2": 0.47, "shortest_distance_across_A": 2.81, "interface_dipole_eV": 0.12, "alignment": "staggered (type II), with the lower conduction edge in CsCl and the higher valence edge in Ba₄Ta₂O₉"}, "standard_errors": {}, "definitions": {"valence_offset_eV": "The film's valence edge less the substrate's.", "conduction_offset_eV": "The film's conduction edge less the substrate's.", "work_of_separation_J_per_m2": "The energy to part the interface into two relaxed slabs, with the film still strained.", "shortest_distance_across_A": "The shortest distance between an atom of the substrate and one of the film.", "interface_dipole_eV": "How far joining raises the film's levels against the substrate's, from where a common vacuum level puts them."}, "search": ["the learned potential PET-MAD, with D3's dispersion, relaxed 32 placings, and has a work of separation of 0.49 J/m² for this one", "CsCl ends, before relaxing and in one cell of its face, in CsCl, CsCl at 2.9 Å", "Ba₄Ta₂O₉ ends, before relaxing and in one cell of its face, in Ba₂O₂, O at 0.7 Å, O at 1.2 Å, Ta₂ at 1.8 Å (the cut goes through a plane of O₃, and leaves it partly filled, with O)"], "other_endings": [], "bonding": "shortest distance across 2.81 Å (O–Cs, the film's atom first); contacts within 1.17 times their covalent radii and 0.7 Å of both atoms' shortest: O–Cs 2.1 per nm² at 2.81 Å, Ba–Cl 4.2 per nm² at 3.26–3.28 Å", "structure": {"cell_A": [[0.0, 5.788, 0.0], [-16.37, 0.0, 0.0], [0.0, 0.0, 57.6]], "symbols": "Cs Cl Cs Cl Cs Cl Cs Cl Cs Cl Cs Cl Cs Cl Cs Cl Cs Cl Cs Cl Cs Cl Cs Cl Cs Cl Cs Cl Cs Cl Cs Cl Cs Cl Cs Cl Cs Cl Cs Cl Cs Cl Cs Cl Cs Cl Cs Cl Cs Cl Cs Cl Cs Cl Cs Cl Ba Ba O O O O Ta Ta O O O O O Ba Ba Ba Ba O O O O O Ba Ba Ta Ta O O O O O O O O Ba Ba Ta Ta O O O O O Ba Ba Ba Ba O O O O O Ba Ba Ta Ta O O O O O O O O Ba Ba Ta Ta O O O O O Ba Ba Ba Ba O O O O O Ba Ba Ta Ta O O O O O O O O Ba Ba Ta Ta O O O O O Ba Ba Ba Ba O O O O O Ta Ta O O O O Ba Ba", "substrate_atoms": 56, "positions_from_the_learned_potential_A": [[-12.27, 5.79, 7.19], [-10.23, 2.89, 7.21], [-12.27, 2.9, 10.08], [-10.23, 0.0, 10.06], [-12.28, 0.0, 12.99], [-10.23, 2.89, 12.99], [-12.28, 2.89, 15.89], [-10.23, 0.0, 15.89], [-12.28, 0.0, 18.78], [-10.23, 2.89, 18.78], [-12.24, 2.91, 21.73], [-10.24, 0.02, 21.85], [-12.35, 0.03, 24.8], [-10.24, 2.91, 24.69], [-8.18, 5.79, 7.19], [-6.14, 2.89, 7.21], [-8.18, 2.9, 10.08], [-6.14, 0.0, 10.06], [-8.18, 0.0, 12.99], [-6.14, 2.89, 12.99], [-8.18, 2.89, 15.89], [-6.14, 0.0, 15.89], [-8.18, 0.0, 18.78], [-6.14, 2.89, 18.78], [-8.22, 2.91, 21.72], [-6.18, 0.01, 21.73], [-8.13, 0.03, 24.77], [-6.06, 2.93, 24.63], [-4.09, 5.79, 7.19], [-2.05, 2.89, 7.21], [-4.08, 2.9, 10.08], [-2.05, 0.0, 10.06], [-4.09, 0.0, 12.99], [-2.05, 2.89, 12.99], [-4.09, 2.89, 15.89], [-2.05, 0.0, 15.89], [-4.09, 0.0, 18.78], [-2.05, 2.89, 18.78], [-4.13, 2.89, 21.61], [-2.05, 0.0, 21.61], [-4.05, 5.79, 24.43], [-2.06, 2.88, 24.52], [-16.37, 5.79, 7.19], [-14.32, 2.89, 7.21], [-16.36, 2.9, 10.08], [-14.33, 0.0, 10.06], [0.0, 0.0, 12.99], [-14.32, 2.89, 12.99], [0.0, 2.89, 15.89], [-14.32, 0.0, 15.89], [0.0, 0.0, 18.78], [-14.32, 2.89, 18.78], [-16.33, 2.9, 21.61], [-14.29, 0.01, 21.73], [-0.05, 5.79, 24.43], [-14.42, 2.92, 24.64], [-8.36, 5.78, 50.41], [-12.16, 5.78, 50.39], [-12.66, 2.47, 50.26], [-7.87, 2.47, 50.28], [-10.26, 4.11, 49.66], [-10.26, 1.43, 49.2], [-11.75, 2.91, 48.7], [-8.76, 2.91, 48.7], [-7.92, 4.57, 48.28], [-12.58, 4.58, 48.26], [-12.57, 1.76, 47.45], [-7.94, 1.75, 47.47], [-10.25, 3.18, 47.14], [-10.26, 0.05, 46.87], [-2.07, 5.76, 46.49], [-6.16, 5.77, 46.83], [-14.35, 5.79, 46.83], [-2.08, 2.64, 46.44], [-16.16, 4.21, 46.13], [-4.32, 4.27, 46.1], [-4.49, 1.33, 45.53], [-16.09, 1.28, 45.55], [-8.29, 2.84, 45.1], [-12.22, 2.88, 45.09], [-0.58, 2.89, 45.08], [-3.57, 2.9, 45.07], [-12.65, 5.5, 44.91], [-7.89, 5.44, 44.92], [-2.05, 4.3, 44.39], [-10.24, 1.17, 44.27], [-2.08, 1.64, 44.04], [-10.28, 4.36, 43.78], [-16.07, 3.19, 43.41], [-4.41, 3.23, 43.38], [-4.03, 0.03, 43.22], [-0.13, 5.78, 43.22], [-11.74, 0.03, 43.25], [-8.78, 5.78, 43.26], [-7.92, 1.6, 42.79], [-12.5, 1.67, 42.76], [-12.63, 4.67, 42.04], [-7.95, 4.61, 42.05], [-10.25, 0.26, 41.72], [-10.26, 2.92, 41.48], [-2.07, 2.84, 41.43], [-6.17, 2.89, 41.45], [-14.35, 2.89, 41.45], [-2.08, 5.51, 41.18], [-16.07, 1.1, 40.86], [-4.37, 1.16, 40.86], [-4.41, 4.17, 40.12], [-16.2, 4.1, 40.15], [-8.31, 5.74, 39.69], [-12.21, 5.78, 39.68], [-0.59, 5.75, 39.66], [-3.55, 5.78, 39.65], [-12.62, 2.58, 39.5], [-7.92, 2.54, 39.53], [-2.05, 1.41, 39.13], [-10.25, 4.06, 38.88], [-2.08, 4.61, 38.64], [-10.28, 1.47, 38.39], [-16.07, 0.29, 38.02], [-4.41, 0.34, 37.99], [-4.03, 2.92, 37.82], [-0.13, 2.88, 37.83], [-11.74, 2.92, 37.86], [-8.78, 2.89, 37.87], [-7.92, 4.49, 37.4], [-12.5, 4.56, 37.37], [-12.63, 1.78, 36.65], [-7.95, 1.71, 36.66], [-10.25, 3.16, 36.33], [-10.26, 0.03, 36.09], [-2.07, 5.74, 36.03], [-6.17, 5.78, 36.06], [-14.35, 5.78, 36.06], [-2.08, 2.62, 35.79], [-16.07, 3.99, 35.47], [-4.37, 4.06, 35.47], [-4.41, 1.28, 34.73], [-16.2, 1.21, 34.76], [-8.31, 2.85, 34.3], [-12.21, 2.88, 34.29], [-0.59, 2.85, 34.27], [-3.55, 2.88, 34.25], [-12.62, 5.47, 34.11], [-7.92, 5.44, 34.13], [-2.05, 4.3, 33.71], [-10.25, 1.23, 33.48], [-2.09, 1.71, 33.24], [-10.28, 4.36, 33.12], [-16.03, 3.16, 32.62], [-4.46, 3.22, 32.61], [-4.04, 0.03, 32.41], [-0.12, 0.0, 32.4], [-11.75, 5.78, 32.43], [-8.76, 5.76, 32.45], [-7.84, 1.55, 31.99], [-12.61, 1.6, 31.97], [-12.53, 4.46, 31.37], [-8.0, 4.41, 31.41], [-10.25, 0.25, 31.08], [-10.26, 2.91, 31.02], [-2.07, 2.84, 30.64], [-6.17, 2.9, 30.68], [-14.34, 2.89, 30.68], [-2.07, 5.52, 30.4], [-16.13, 1.16, 30.03], [-4.38, 1.17, 30.04], [-4.37, 4.12, 29.34], [-16.15, 4.11, 29.35], [-0.59, 5.75, 28.84], [-3.56, 5.75, 28.83], [-2.07, 1.42, 28.31], [-2.08, 4.58, 27.89], [-16.02, 0.31, 27.24], [-4.5, 0.32, 27.24], [-4.0, 2.88, 27.13], [-0.14, 2.88, 27.13]], "relaxed_positions_A": [[-12.27, 5.79, 7.19], [-10.23, 2.89, 7.21], [-12.27, 2.9, 10.08], [-10.23, 0.0, 10.06], [-12.28, 0.0, 12.99], [-10.23, 2.89, 12.99], [-12.28, 2.89, 15.89], [-10.23, 0.0, 15.89], [-12.28, 0.0, 18.78], [-10.23, 2.89, 18.78], [-12.25, 2.91, 21.75], [-10.23, 0.01, 21.79], [-12.36, 0.03, 24.77], [-10.24, 2.92, 24.67], [-8.18, 5.79, 7.19], [-6.14, 2.89, 7.21], [-8.18, 2.9, 10.08], [-6.14, 0.0, 10.06], [-8.18, 0.0, 12.99], [-6.14, 2.89, 12.99], [-8.18, 2.89, 15.89], [-6.14, 0.0, 15.89], [-8.18, 0.0, 18.78], [-6.14, 2.89, 18.78], [-8.22, 2.91, 21.75], [-6.18, 0.01, 21.69], [-8.11, 0.03, 24.76], [-6.06, 2.92, 24.59], [-4.09, 5.79, 7.19], [-2.05, 2.89, 7.21], [-4.08, 2.9, 10.08], [-2.05, 0.0, 10.06], [-4.09, 0.0, 12.99], [-2.05, 2.89, 12.99], [-4.09, 2.89, 15.89], [-2.05, 0.0, 15.89], [-4.09, 0.0, 18.78], [-2.05, 2.89, 18.78], [-4.13, 2.89, 21.62], [-2.05, -0.0, 21.58], [-4.04, 5.77, 24.44], [-2.05, 2.86, 24.49], [-16.37, 5.79, 7.19], [-14.32, 2.89, 7.21], [-16.36, 2.9, 10.08], [-14.33, 0.0, 10.06], [0.0, 0.0, 12.99], [-14.32, 2.89, 12.99], [0.0, 2.89, 15.89], [-14.32, 0.0, 15.89], [0.0, 0.0, 18.78], [-14.32, 2.89, 18.78], [-16.34, 2.89, 21.62], [-14.28, 0.01, 21.7], [-0.06, 5.77, 24.44], [-14.42, 2.92, 24.6], [-8.36, 5.77, 50.36], [-12.16, 5.77, 50.34], [-12.66, 2.46, 50.21], [-7.87, 2.46, 50.23], [-10.26, 4.1, 49.61], [-10.26, 1.42, 49.15], [-11.75, 2.91, 48.65], [-8.76, 2.9, 48.65], [-7.92, 4.56, 48.23], [-12.58, 4.57, 48.21], [-12.56, 1.75, 47.4], [-7.93, 1.74, 47.42], [-10.24, 3.17, 47.09], [-10.25, 0.04, 46.82], [-2.07, 5.75, 46.44], [-6.16, 5.76, 46.78], [-14.35, 5.78, 46.78], [-2.08, 2.63, 46.39], [-16.15, 4.2, 46.08], [-4.32, 4.26, 46.04], [-4.49, 1.32, 45.48], [-16.08, 1.27, 45.5], [-8.29, 2.84, 45.05], [-12.22, 2.87, 45.04], [-0.57, 2.88, 45.03], [-3.57, 2.89, 45.02], [-12.64, 5.49, 44.86], [-7.88, 5.43, 44.87], [-2.05, 4.29, 44.34], [-10.24, 1.16, 44.22], [-2.08, 1.63, 43.99], [-10.28, 4.35, 43.73], [-16.07, 3.18, 43.36], [-4.41, 3.22, 43.33], [-4.02, 0.02, 43.17], [-0.12, 5.77, 43.17], [-11.74, 0.02, 43.2], [-8.77, 5.77, 43.21], [-7.91, 1.59, 42.74], [-12.5, 1.66, 42.71], [-12.62, 4.66, 41.99], [-7.95, 4.6, 42.0], [-10.25, 0.25, 41.67], [-10.26, 2.92, 41.43], [-2.07, 2.84, 41.37], [-6.16, 2.88, 41.4], [-14.35, 2.88, 41.4], [-2.07, 5.5, 41.13], [-16.07, 1.09, 40.81], [-4.37, 1.15, 40.81], [-4.4, 4.16, 40.07], [-16.2, 4.09, 40.1], [-8.31, 5.73, 39.64], [-12.21, 5.77, 39.63], [-0.58, 5.74, 39.61], [-3.55, 5.77, 39.6], [-12.62, 2.57, 39.45], [-7.92, 2.53, 39.48], [-2.04, 1.4, 39.07], [-10.24, 4.06, 38.82], [-2.08, 4.6, 38.59], [-10.28, 1.46, 38.34], [-16.07, 0.28, 37.97], [-4.41, 0.33, 37.94], [-4.02, 2.91, 37.77], [-0.12, 2.87, 37.78], [-11.74, 2.91, 37.8], [-8.77, 2.88, 37.82], [-7.91, 4.48, 37.35], [-12.5, 4.55, 37.31], [-12.62, 1.77, 36.6], [-7.95, 1.7, 36.61], [-10.25, 3.15, 36.28], [-10.26, 0.02, 36.04], [-2.07, 5.73, 35.98], [-6.16, 5.77, 36.01], [-14.35, 5.77, 36.01], [-2.07, 2.61, 35.74], [-16.07, 3.98, 35.42], [-4.37, 4.05, 35.42], [-4.4, 1.27, 34.67], [-16.2, 1.2, 34.71], [-8.31, 2.84, 34.25], [-12.21, 2.88, 34.24], [-0.58, 2.84, 34.22], [-3.55, 2.87, 34.2], [-12.62, 5.46, 34.06], [-7.92, 5.43, 34.08], [-2.05, 4.29, 33.66], [-10.25, 1.21, 33.42], [-2.09, 1.7, 33.19], [-10.27, 4.35, 33.07], [-16.05, 3.15, 32.56], [-4.44, 3.22, 32.55], [-4.03, 0.03, 32.37], [-0.12, -0.0, 32.37], [-11.75, 5.77, 32.39], [-8.76, 5.76, 32.4], [-7.85, 1.55, 31.94], [-12.61, 1.6, 31.92], [-12.52, 4.46, 31.31], [-8.01, 4.41, 31.34], [-10.25, 0.25, 31.02], [-10.26, 2.89, 30.97], [-2.07, 2.83, 30.62], [-6.17, 2.89, 30.65], [-14.34, 2.88, 30.65], [-2.08, 5.51, 30.35], [-16.16, 1.18, 29.98], [-4.37, 1.18, 29.97], [-4.37, 4.12, 29.3], [-16.15, 4.12, 29.32], [-0.59, 5.75, 28.79], [-3.56, 5.75, 28.79], [-2.07, 1.41, 28.25], [-2.07, 4.57, 27.84], [-16.0, 0.3, 27.2], [-4.51, 0.3, 27.19], [-4.01, 2.87, 27.12], [-0.13, 2.87, 27.13]], "largest_force_eV_per_A": 0.043}, "notes_on_the_results": {"warnings": ["Ba₄Ta₂O₉'s bare levels, and so the dipole, are those of its partly filled plane, and may be far from a real surface's. So may the line-up, where the crystals hardly bond."]}, "run_times": ["structure search with the learned potential PET-MAD and D3 (176 atoms): 382 s on 16 vCPUs (AMD EPYC).", "r²SCAN+rVV10 potentials and edges of a bulk crystal in our DFT code, 2 runs (2 to 30 atoms): 5 to 9 s each on 16 vCPUs (AMD EPYC).", "HSE06 band edges of a bulk crystal in our DFT code (2 atoms): 5 s on 16 vCPUs (AMD EPYC).", "HSE06 band edges of a bulk crystal in our DFT code (30 atoms): 21 s on 60 vCPUs (AMD EPYC).", "r²SCAN+rVV10 relaxation of a slab in our DFT code, 3 runs (56 to 176 atoms): 61 to 1,696 s each on 16 vCPUs (Intel Xeon).", "r²SCAN+rVV10 single point of a slab in our DFT code, 3 runs (56 to 176 atoms): 62 to 297 s each on 16 vCPUs (Intel Xeon)."]}